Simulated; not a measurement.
{"series": "Thermal ALD from Ru(acac)2(CO)2 and AlH(CH3)2", "what_changes": "the film or its face", "about": "These values are gathered from the members' own records, and the series may have further members that aren't given here. A pair of members is compared in the methods that have both. The methods disagree on it if two put it in opposite orders, each by more than any stated margin, and it's otherwise too close to tell if one is within that margin. Signs are counted likewise. A percentage is null where the mean size is within the margin. Agreement between methods doesn't show that they're right.", "quantities": [{"quantity": "the lowest temperature at which one dose of the precursor by itself leaves a C atom a nm² in broken ligands, in K", "methods_and_checks": ["Our own mean-field simulations of thermal ALD on one face of the film, every 25 °C from 50 to 650 °C, with rate constants from plane-wave DFT: rev-vdW-DF2's structures and vibrations, and each functional's single points. Doses are 10 Pa of the precursor for 2 s and 100 Pa of each co-reactant for 10 s. optB88-vdW is close kin to rev-vdW-DF2, and RPBE has no dispersion, which can give a molecule a false barrier to landing. The model has only the film's own surface and buries free carbon only where a quantity says so, so it can miss the decomposition that ends a real window. It assumes that by-products never return, so that an uphill cycle can run, that a dose of Si or B limits itself, and that just one layer of a compound film can react in a cycle, and mixes freely. It also assumes that H and a co-reactant's own species don't crowd the precursor's, though in DFT's layers they do. Many windows rest on that, so a note gives rev-vdW-DF2's value with shared crowding where it differs. Each cycle has its own list of steps, whose choice can change a carbon-bearing precursor's growth hundreds of times, and decide whether there is any. A full layer can jam, since a step's products need their whole size in it, which can give a false lack of growth. Growth can be very sensitive to those sizes: making one residue 7% smaller cut one cycle's a hundredfold, and giving fragments that differ only in H their own sizes, in place of one, moved some onsets by over 200 K, in several functionals alike. Growth counts as the film's where it's near its composition, the precursor doesn't go on depositing with its residues, and no one foreign solid stays favoured, with over one atom a nm² of its foreign elements on the face, through all the doses (in unlimited growth, the precursor's) of the last cycle, or of most of the last ones where they swing. One usually is after some dose, so a real film may be impure. Growth doesn't count as self-limited where a longer dose of the precursor, or of a co-reactant with Al or Zn, was found to raise the deposit steeply, to several layers. All four functionals put every checked deposition from a halide, a carbonyl or RuO4 too far uphill, by about half of its enthalpy's mean size, so a lack of growth, or etching, may be false even where they agree. This model missed our pass mark against published processes (70% of each outcome right, and temperatures within 50 K, better than guessing their median and 75% in order). So did an earlier version, whose cases guided its changes. It ran at its own doses, on flat faces, and is fitted to no case, but wasn't built blind to any. Growth counted, self-limited or not, at any temperature that the paper tried, unless one foreign solid stayed favoured. The figures are rev-vdW-DF2's. Its new cases are too few for a pass. Of 6 processes that grew the metal, it grew it in 3, but all of those are just old cases with one more dose. In 6 that grew an oxide or a nitride, it grew no metal, but nothing else either. For 7 precursors, its temperatures of decomposition were a mean 219 K from the published ones (42% of the absolute temperature; +162 K with its sign), or 120 K (23%; +40 K) if their carbon can become graphite, against 85 K for guessing their median. Many of the published ones are only upper bounds, and one is disputed. On the old cases, which are no test of the changes, it grew the metal in 19 of the 24 that did (RPBE in 4, and rev-vdW-DF2 in 2 if every adsorbate crowds every other), and wrongly in 3 of the 11 that didn't. It was off by 78 K (16%; +58 K) in 18 lowest reported temperatures of growth, against 47 K for guessing, and by 267 K (50%; +255 K) in 8 of decomposition, or 126 K (24%; +37 K) with graphite, against 86 K. Temperatures outside 50 to 650 °C count as those ends, and without graphite 9 of the 15 precursors didn't decompose below 650 °C. Most of the processes that grew the metal burn the ligands of Ru, Rh or Ir, and none confirms the model's growth from a chloride, or of a silicide or an aluminide. The model also missed our pass mark on published processes for Co, Cu, Ni, Pt, W and four nitrides, with no silicide or aluminide among them. They were listed beforehand, but the model was then changed after runs on closely related cycles, and a few weren't calculated. In rev-vdW-DF2 it grew the metal in 13 of 15 that did (7 if every adsorbate crowds every other, and 4 in RPBE), though two of those were only a Cu precursor's own decomposition. The count stayed at 13 until more of nitrogen's steps were added, which made it 14, but that came after these results had been seen, so the gain is no test. It grew the metal in just 2 of 12 more that had been set aside as poorer tests. It grew a conducting nitride in 2 of 10 that did, and only from 450 °C. Of 28 that gave an oxide, another nitride or nothing, it wrongly grew the conductor in 11 (4 with that crowding), and nothing in 14. With O₂ or O₃ as the only co-reactant, all 12 processes of Co, Cu, Ni and W really gave oxides, but it gave the metal in 7. It was off by a mean 122 K (23% of the absolute temperature; +89 K with its sign) in 11 lowest reported temperatures of growth, most of all on the nitrides, against 79 K for guessing their median. In 11 temperatures of decomposition, many only bounds and none on Cu or Ni, it was off by 264 K (51%; +264 K), or 135 K (26%; +84 K) with graphite, against 66 K. Those figures count as 650 °C the 2 that didn't grow below that, and the 7 that didn't decompose (1 with graphite)."], "members": [{"member": "RuAl(100)", "note": "Perhaps lower in rev-vdW-DF2, r²SCAN+rVV10, optB88-vdW and RPBE. As the precursor lands, a ligand already lets go of much of its hold on the metal, so its binding includes that, and its first barriers aren't those of the whole molecule. Whether a search finds such a form is partly chance, and can make similar precursors' binding differ by over 2 eV. The precursor's carbon has no sink in the model's main runs, so any that stays shuts the face, and limits the growth by assumption. A lack of deposition by the precursor alone, or a window's upper end, is therefore no sign that it's stable. In the other limit, if its carbon can also become graphite with no barrier, which may be too easy, the precursor alone still stops up to 650 °C in rev-vdW-DF2. Other residues, or fragments that don't reach bare C, can still shut the face, so that is no sign of stability either.", "rev-vdW-DF2": 323.0, "r²SCAN+rVV10": 323.0, "optB88-vdW": 323.0, "RPBE": 323.0}, {"member": "RuAl(110)", "note": "None up to 923 K in RPBE. Perhaps lower in rev-vdW-DF2, r²SCAN+rVV10 and optB88-vdW. The precursor's carbon has no sink in the model's main runs, so any that stays shuts the face, and limits the growth by assumption. A lack of deposition by the precursor alone, or a window's upper end, is therefore no sign that it's stable. In the other limit, if its carbon can also become graphite with no barrier, which may be too easy, the precursor alone first goes on depositing at 450 °C in rev-vdW-DF2. Only bare C atoms and chains become graphite, so any other fragments can jam the face, and delay that by over 100 K. In r²SCAN+rVV10 the equations couldn't be integrated at some temperatures up to 400 °C, which count as giving no growth.", "rev-vdW-DF2": 323.0, "r²SCAN+rVV10": 323.0, "optB88-vdW": 323.0}], "agreement": {"margin": 25.0, "all methods but RPBE": {"on_each_member's_sign": {"agree": 2, "disagree": 0}, "on_each_pair's_order": {"agree": 0, "disagree": 0, "too_close_to_tell": 1}}, "all methods": {"on_each_member's_sign": {"agree": 2, "disagree": 0}, "on_each_pair's_order": {"agree": 0, "disagree": 0, "too_close_to_tell": 1}}, "r²SCAN+rVV10 against rev-vdW-DF2": {"on_each_member's_sign": {"agree": 2, "disagree": 0}, "on_each_pair's_order": {"agree": 0, "disagree": 0, "too_close_to_tell": 1}, "mean_difference": 0.0, "mean_absolute_difference_as_percent_of_the_mean_size": 0.0, "mean_absolute_difference_in_changes_between_members_as_percent_of_their_mean_size": null}, "optB88-vdW against rev-vdW-DF2": {"on_each_member's_sign": {"agree": 2, "disagree": 0}, "on_each_pair's_order": {"agree": 0, "disagree": 0, "too_close_to_tell": 1}, "mean_difference": 0.0, "mean_absolute_difference_as_percent_of_the_mean_size": 0.0, "mean_absolute_difference_in_changes_between_members_as_percent_of_their_mean_size": null}}}, {"quantity": "the lowest temperature at which the precursor by itself goes on depositing if its carbon can also become graphite with no barrier, in K", "methods_and_checks": ["Our own mean-field simulations of thermal ALD on one face of the film, every 25 °C from 50 to 650 °C, with rate constants from plane-wave DFT: rev-vdW-DF2's structures and vibrations, and each functional's single points. Doses are 10 Pa of the precursor for 2 s and 100 Pa of each co-reactant for 10 s. optB88-vdW is close kin to rev-vdW-DF2, and RPBE has no dispersion, which can give a molecule a false barrier to landing. The model has only the film's own surface and buries free carbon only where a quantity says so, so it can miss the decomposition that ends a real window. It assumes that by-products never return, so that an uphill cycle can run, that a dose of Si or B limits itself, and that just one layer of a compound film can react in a cycle, and mixes freely. It also assumes that H and a co-reactant's own species don't crowd the precursor's, though in DFT's layers they do. Many windows rest on that, so a note gives rev-vdW-DF2's value with shared crowding where it differs. Each cycle has its own list of steps, whose choice can change a carbon-bearing precursor's growth hundreds of times, and decide whether there is any. A full layer can jam, since a step's products need their whole size in it, which can give a false lack of growth. Growth can be very sensitive to those sizes: making one residue 7% smaller cut one cycle's a hundredfold, and giving fragments that differ only in H their own sizes, in place of one, moved some onsets by over 200 K, in several functionals alike. Growth counts as the film's where it's near its composition, the precursor doesn't go on depositing with its residues, and no one foreign solid stays favoured, with over one atom a nm² of its foreign elements on the face, through all the doses (in unlimited growth, the precursor's) of the last cycle, or of most of the last ones where they swing. One usually is after some dose, so a real film may be impure. Growth doesn't count as self-limited where a longer dose of the precursor, or of a co-reactant with Al or Zn, was found to raise the deposit steeply, to several layers. All four functionals put every checked deposition from a halide, a carbonyl or RuO4 too far uphill, by about half of its enthalpy's mean size, so a lack of growth, or etching, may be false even where they agree. This model missed our pass mark against published processes (70% of each outcome right, and temperatures within 50 K, better than guessing their median and 75% in order). So did an earlier version, whose cases guided its changes. It ran at its own doses, on flat faces, and is fitted to no case, but wasn't built blind to any. Growth counted, self-limited or not, at any temperature that the paper tried, unless one foreign solid stayed favoured. The figures are rev-vdW-DF2's. Its new cases are too few for a pass. Of 6 processes that grew the metal, it grew it in 3, but all of those are just old cases with one more dose. In 6 that grew an oxide or a nitride, it grew no metal, but nothing else either. For 7 precursors, its temperatures of decomposition were a mean 219 K from the published ones (42% of the absolute temperature; +162 K with its sign), or 120 K (23%; +40 K) if their carbon can become graphite, against 85 K for guessing their median. Many of the published ones are only upper bounds, and one is disputed. On the old cases, which are no test of the changes, it grew the metal in 19 of the 24 that did (RPBE in 4, and rev-vdW-DF2 in 2 if every adsorbate crowds every other), and wrongly in 3 of the 11 that didn't. It was off by 78 K (16%; +58 K) in 18 lowest reported temperatures of growth, against 47 K for guessing, and by 267 K (50%; +255 K) in 8 of decomposition, or 126 K (24%; +37 K) with graphite, against 86 K. Temperatures outside 50 to 650 °C count as those ends, and without graphite 9 of the 15 precursors didn't decompose below 650 °C. Most of the processes that grew the metal burn the ligands of Ru, Rh or Ir, and none confirms the model's growth from a chloride, or of a silicide or an aluminide. The model also missed our pass mark on published processes for Co, Cu, Ni, Pt, W and four nitrides, with no silicide or aluminide among them. They were listed beforehand, but the model was then changed after runs on closely related cycles, and a few weren't calculated. In rev-vdW-DF2 it grew the metal in 13 of 15 that did (7 if every adsorbate crowds every other, and 4 in RPBE), though two of those were only a Cu precursor's own decomposition. The count stayed at 13 until more of nitrogen's steps were added, which made it 14, but that came after these results had been seen, so the gain is no test. It grew the metal in just 2 of 12 more that had been set aside as poorer tests. It grew a conducting nitride in 2 of 10 that did, and only from 450 °C. Of 28 that gave an oxide, another nitride or nothing, it wrongly grew the conductor in 11 (4 with that crowding), and nothing in 14. With O₂ or O₃ as the only co-reactant, all 12 processes of Co, Cu, Ni and W really gave oxides, but it gave the metal in 7. It was off by a mean 122 K (23% of the absolute temperature; +89 K with its sign) in 11 lowest reported temperatures of growth, most of all on the nitrides, against 79 K for guessing their median. In 11 temperatures of decomposition, many only bounds and none on Cu or Ni, it was off by 264 K (51%; +264 K), or 135 K (26%; +84 K) with graphite, against 66 K. Those figures count as 650 °C the 2 that didn't grow below that, and the 7 that didn't decompose (1 with graphite)."], "members": [{"member": "RuAl(100)", "note": "No temperature can be given in rev-vdW-DF2, r²SCAN+rVV10 and optB88-vdW. As the precursor lands, a ligand already lets go of much of its hold on the metal, so its binding includes that, and its first barriers aren't those of the whole molecule. Whether a search finds such a form is partly chance, and can make similar precursors' binding differ by over 2 eV. The precursor's carbon has no sink in the model's main runs, so any that stays shuts the face, and limits the growth by assumption. A lack of deposition by the precursor alone, or a window's upper end, is therefore no sign that it's stable. In the other limit, if its carbon can also become graphite with no barrier, which may be too easy, the precursor alone still stops up to 650 °C in rev-vdW-DF2. Other residues, or fragments that don't reach bare C, can still shut the face, so that is no sign of stability either.", "RPBE": 898.0}, {"member": "RuAl(110)", "note": "No temperature can be given in RPBE. With shared crowding, 698 K. The precursor's carbon has no sink in the model's main runs, so any that stays shuts the face, and limits the growth by assumption. A lack of deposition by the precursor alone, or a window's upper end, is therefore no sign that it's stable. In the other limit, if its carbon can also become graphite with no barrier, which may be too easy, the precursor alone first goes on depositing at 450 °C in rev-vdW-DF2. Only bare C atoms and chains become graphite, so any other fragments can jam the face, and delay that by over 100 K. In r²SCAN+rVV10 the equations couldn't be integrated at some temperatures up to 400 °C, which count as giving no growth.", "rev-vdW-DF2": 723.0, "r²SCAN+rVV10": 773.0, "optB88-vdW": 773.0}]}, {"quantity": "the width of the film's window of self-limited growth up to 400 °C, in K (25 for each temperature in it)", "methods_and_checks": ["Our own mean-field simulations of thermal ALD on one face of the film, every 25 °C from 50 to 650 °C, with rate constants from plane-wave DFT: rev-vdW-DF2's structures and vibrations, and each functional's single points. Doses are 10 Pa of the precursor for 2 s and 100 Pa of each co-reactant for 10 s. optB88-vdW is close kin to rev-vdW-DF2, and RPBE has no dispersion, which can give a molecule a false barrier to landing. The model has only the film's own surface and buries free carbon only where a quantity says so, so it can miss the decomposition that ends a real window. It assumes that by-products never return, so that an uphill cycle can run, that a dose of Si or B limits itself, and that just one layer of a compound film can react in a cycle, and mixes freely. It also assumes that H and a co-reactant's own species don't crowd the precursor's, though in DFT's layers they do. Many windows rest on that, so a note gives rev-vdW-DF2's value with shared crowding where it differs. Each cycle has its own list of steps, whose choice can change a carbon-bearing precursor's growth hundreds of times, and decide whether there is any. A full layer can jam, since a step's products need their whole size in it, which can give a false lack of growth. Growth can be very sensitive to those sizes: making one residue 7% smaller cut one cycle's a hundredfold, and giving fragments that differ only in H their own sizes, in place of one, moved some onsets by over 200 K, in several functionals alike. Growth counts as the film's where it's near its composition, the precursor doesn't go on depositing with its residues, and no one foreign solid stays favoured, with over one atom a nm² of its foreign elements on the face, through all the doses (in unlimited growth, the precursor's) of the last cycle, or of most of the last ones where they swing. One usually is after some dose, so a real film may be impure. Growth doesn't count as self-limited where a longer dose of the precursor, or of a co-reactant with Al or Zn, was found to raise the deposit steeply, to several layers. All four functionals put every checked deposition from a halide, a carbonyl or RuO4 too far uphill, by about half of its enthalpy's mean size, so a lack of growth, or etching, may be false even where they agree. This model missed our pass mark against published processes (70% of each outcome right, and temperatures within 50 K, better than guessing their median and 75% in order). So did an earlier version, whose cases guided its changes. It ran at its own doses, on flat faces, and is fitted to no case, but wasn't built blind to any. Growth counted, self-limited or not, at any temperature that the paper tried, unless one foreign solid stayed favoured. The figures are rev-vdW-DF2's. Its new cases are too few for a pass. Of 6 processes that grew the metal, it grew it in 3, but all of those are just old cases with one more dose. In 6 that grew an oxide or a nitride, it grew no metal, but nothing else either. For 7 precursors, its temperatures of decomposition were a mean 219 K from the published ones (42% of the absolute temperature; +162 K with its sign), or 120 K (23%; +40 K) if their carbon can become graphite, against 85 K for guessing their median. Many of the published ones are only upper bounds, and one is disputed. On the old cases, which are no test of the changes, it grew the metal in 19 of the 24 that did (RPBE in 4, and rev-vdW-DF2 in 2 if every adsorbate crowds every other), and wrongly in 3 of the 11 that didn't. It was off by 78 K (16%; +58 K) in 18 lowest reported temperatures of growth, against 47 K for guessing, and by 267 K (50%; +255 K) in 8 of decomposition, or 126 K (24%; +37 K) with graphite, against 86 K. Temperatures outside 50 to 650 °C count as those ends, and without graphite 9 of the 15 precursors didn't decompose below 650 °C. Most of the processes that grew the metal burn the ligands of Ru, Rh or Ir, and none confirms the model's growth from a chloride, or of a silicide or an aluminide. The model also missed our pass mark on published processes for Co, Cu, Ni, Pt, W and four nitrides, with no silicide or aluminide among them. They were listed beforehand, but the model was then changed after runs on closely related cycles, and a few weren't calculated. In rev-vdW-DF2 it grew the metal in 13 of 15 that did (7 if every adsorbate crowds every other, and 4 in RPBE), though two of those were only a Cu precursor's own decomposition. The count stayed at 13 until more of nitrogen's steps were added, which made it 14, but that came after these results had been seen, so the gain is no test. It grew the metal in just 2 of 12 more that had been set aside as poorer tests. It grew a conducting nitride in 2 of 10 that did, and only from 450 °C. Of 28 that gave an oxide, another nitride or nothing, it wrongly grew the conductor in 11 (4 with that crowding), and nothing in 14. With O₂ or O₃ as the only co-reactant, all 12 processes of Co, Cu, Ni and W really gave oxides, but it gave the metal in 7. It was off by a mean 122 K (23% of the absolute temperature; +89 K with its sign) in 11 lowest reported temperatures of growth, most of all on the nitrides, against 79 K for guessing their median. In 11 temperatures of decomposition, many only bounds and none on Cu or Ni, it was off by 264 K (51%; +264 K), or 135 K (26%; +84 K) with graphite, against 66 K. Those figures count as 650 °C the 2 that didn't grow below that, and the 7 that didn't decompose (1 with graphite)."], "members": [{"member": "RuAl(100)", "note": "As the precursor lands, a ligand already lets go of much of its hold on the metal, so its binding includes that, and its first barriers aren't those of the whole molecule. Whether a search finds such a form is partly chance, and can make similar precursors' binding differ by over 2 eV. The precursor's carbon has no sink in the model's main runs, so any that stays shuts the face, and limits the growth by assumption. A lack of deposition by the precursor alone, or a window's upper end, is therefore no sign that it's stable. In the other limit, if its carbon can also become graphite with no barrier, which may be too easy, the precursor alone still stops up to 650 °C in rev-vdW-DF2. Other residues, or fragments that don't reach bare C, can still shut the face, so that is no sign of stability either. No calculated solid limits how fast AlH3 can leave, so that volatility is assumed.", "rev-vdW-DF2": 0.0, "r²SCAN+rVV10": 0.0, "optB88-vdW": 0.0, "RPBE": 0.0}, {"member": "RuAl(110)", "note": "The precursor's carbon has no sink in the model's main runs, so any that stays shuts the face, and limits the growth by assumption. A lack of deposition by the precursor alone, or a window's upper end, is therefore no sign that it's stable. In the other limit, if its carbon can also become graphite with no barrier, which may be too easy, the precursor alone first goes on depositing at 450 °C in rev-vdW-DF2. Only bare C atoms and chains become graphite, so any other fragments can jam the face, and delay that by over 100 K. In r²SCAN+rVV10 the equations couldn't be integrated at some temperatures up to 400 °C, which count as giving no growth.", "rev-vdW-DF2": 0.0, "r²SCAN+rVV10": 0.0, "optB88-vdW": 0.0, "RPBE": 0.0}], "agreement": {"margin": 25.0, "all methods but RPBE": {"on_each_member's_sign": {"agree": 0, "disagree": 0, "too_close_to_tell": 2}, "on_each_pair's_order": {"agree": 0, "disagree": 0, "too_close_to_tell": 1}}, "all methods": {"on_each_member's_sign": {"agree": 0, "disagree": 0, "too_close_to_tell": 2}, "on_each_pair's_order": {"agree": 0, "disagree": 0, "too_close_to_tell": 1}}, "r²SCAN+rVV10 against rev-vdW-DF2": {"on_each_member's_sign": {"agree": 0, "disagree": 0, "too_close_to_tell": 2}, "on_each_pair's_order": {"agree": 0, "disagree": 0, "too_close_to_tell": 1}, "mean_difference": 0.0, "mean_absolute_difference_as_percent_of_the_mean_size": null, "mean_absolute_difference_in_changes_between_members_as_percent_of_their_mean_size": null}, "optB88-vdW against rev-vdW-DF2": {"on_each_member's_sign": {"agree": 0, "disagree": 0, "too_close_to_tell": 2}, "on_each_pair's_order": {"agree": 0, "disagree": 0, "too_close_to_tell": 1}, "mean_difference": 0.0, "mean_absolute_difference_as_percent_of_the_mean_size": null, "mean_absolute_difference_in_changes_between_members_as_percent_of_their_mean_size": null}, "RPBE against rev-vdW-DF2": {"on_each_member's_sign": {"agree": 0, "disagree": 0, "too_close_to_tell": 2}, "on_each_pair's_order": {"agree": 0, "disagree": 0, "too_close_to_tell": 1}, "mean_difference": 0.0, "mean_absolute_difference_as_percent_of_the_mean_size": null, "mean_absolute_difference_in_changes_between_members_as_percent_of_their_mean_size": null}}}]}